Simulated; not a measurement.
{"formula": "Mg3RhPt2", "space_group": "P-3m1", "property": "electric field gradients and quadrupole couplings", "method": {"name": "r²SCAN", "program": "dft", "known_error": "In our tests on 74 crystals, 83 quadrupole couplings of various elements lay typically 10% from the measured ones, and within 25% four times in five, though small ones can be far off."}, "notes": ["Spin–orbit coupling is left out, which can move the gradients at and beside Pt. In our tests it moved some heavy elements' by next to nothing, and Bi's in Bi₂Se₃ by over half."], "caution": "Some of these results are doubtful; see the notes after them.", "values": {"sites": null}, "structure": {"cell": {"a": 4.403, "c": 10.78}, "sites": [["Mg", "2c", 0, 0, 0.2477], ["Mg", "2d", "1/3", "2/3", 0.0827], ["Mg", "2d", "1/3", "2/3", 0.5851], ["Rh", "2d", "1/3", "2/3", 0.833], ["Pt", "1a", 0, 0, 0], ["Pt", "1b", 0, 0, 0.5], ["Pt", "2d", "1/3", "2/3", 0.3328]], "relaxed_in": "r²SCAN", "starting_structure": "a guess, made by putting other elements into another crystal's structure, and relaxing or resizing it with learned potentials"}, "ground_state": {"method": "r²SCAN", "program": "dft", "energy_above_hull_meV_per_atom": 0, "magnetic_order": "none"}, "notes_on_the_results": {"notes": ["The gradients are for atoms at rest. Vzz is the tensor's principal value of largest size, in 10²¹ V/m², and η its asymmetry. A site's number counts its element's sites in the structure's order. None is given as a value, since a gradient at Pt didn't settle.", "At Pt1, Vzz = +0.58 along c (towards a neighbouring Mg) and η = 0.", "At Pt2, Vzz = +1.27 along c (towards a neighbouring Mg) and η = 0. A coarser mesh of k-points changes it by 7%.", "The gradient at Pt3 didn't settle, since its Vzz of about +0.01 changes by 0.10 on a coarser mesh of k-points.", "By Löwdin's projections, Pt1's d orbitals hold 9.42 electrons, and dxy + dx²−y² − (dxz + dyz)/2 − dz² is 0.00, with z along the axis of Vzz; Pt2's d orbitals hold 9.42 electrons, and dxy + dx²−y² − (dxz + dyz)/2 − dz² is +0.01, with z along the axis of Vzz. These counts move charge from anions to cations, so they compare only between sites with like neighbours, and to about 0.03 electron. A positive imbalance makes Vzz more positive, but uneven p orbitals, which aren't counted, often outweigh it.", "Vzz at other sites: Mg1 −0.08, Mg2 −0.01, Mg3 +0.11, Rh −0.17. Vzz at Rh is unsure, since it changes much with the k-points.", "At another element's site that isn't called unsure, a coarser mesh of k-points may change the gradient by up to a quarter, or by 0.04 × 10²¹ V/m² where it is small."]}, "run_times": {"this_property": ["r²SCAN single point with electric field gradients (12 atoms, 1,125 k-points, 800 eV cutoff): 22 s on 16 vCPUs (AMD EPYC).", "r²SCAN single point with electric field gradients (12 atoms, 605 k-points, 800 eV cutoff): 46 s on 4 vCPUs (AMD EPYC).", "r²SCAN single point (12 atoms, 605 k-points): 27 s on 4 vCPUs (AMD EPYC).", "Together these used 11 vCPU-minutes."]}}